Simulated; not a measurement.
{"formula": "Sr4HfN4", "space_group": "P-1", "property": "elastic stiffness", "method": {"name": "r²SCAN, from the stresses under strains of about 1% with the atoms relaxed, at 0 K", "program": "dft", "known_error": "In our tests of r²SCAN on semiconductors and insulators without moments, the bulk modulus was typically 6% from the measured one (167 crystals), and the shear modulus 4%, mostly too high (57)."}, "notes": ["The constants are the independent ones, in Voigt's notation, with x along a and y in the plane of a and b.", "The first three moduli are a polycrystal's, as Hill's means of Reuss's and Voigt's bounds, and they give the sound speeds and the Debye temperature. The hydrostatic bulk modulus is a single crystal's, in the limit of zero pressure. The minimum conductivity is Cahill's estimate of what vibrations alone would carry in the same solid fully disordered, at high temperature, and isn't the crystal's.", "An elastically stable crystal can still have unstable vibrations.", "The values leave out spin–orbit coupling.", "The remaining notes are on the crystal's structure and ground state.", "The gap in r²SCAN is typically 20 to 30% too narrow, by our tests."], "values": {"bulk_modulus_GPa": 76.5, "shear_modulus_GPa": 34.4, "young_modulus_GPa": 89.8, "poisson_ratio": 0.3, "elastically_stable": true, "elastic_constants_GPa": {"C11": 136, "C12": 47.0, "C13": 60.1, "C22": 146, "C23": 44.8, "C33": 117, "C44": 33.0, "C55": 31.9, "C66": 35.9, "C14": 8.0, "C15": 13.4, "C16": -1.9, "C24": 8.4, "C25": -3.4, "C26": -1.4, "C34": 9.4, "C35": -12.5, "C36": 6.4, "C45": 2.3, "C46": -1.6, "C56": -0.9}, "density_g_per_cm3": 5.53, "hydrostatic_bulk_modulus_GPa": 75.0, "bulk_modulus_bounds_GPa": [75.0, 78.1], "shear_modulus_bounds_GPa": [32.2, 36.6], "universal_anisotropy_index": 0.73, "bulk_over_shear_modulus": 2.22, "young_moduli_along_x_y_z_GPa": [87.4, 122, 73.6], "linear_compressibilities_along_x_y_z_per_TPa": [3.45, 4.23, 5.66], "longitudinal_sound_speed_km_per_s": 4.7, "transverse_sound_speed_km_per_s": 2.49, "mean_sound_speed_km_per_s": 2.79, "debye_temperature_K": 308, "minimum_lattice_thermal_conductivity_W_per_m_K": 0.74}, "structure": {"cell": {"a": 6.469, "b": 6.451, "c": 9.62, "alpha": 79.55, "beta": 71.67, "gamma": 67.51}, "sites": [["Sr", "2i", 0.0176, 0.2711, 0.43], ["Sr", "2i", 0.0856, 0.7627, 0.1751], ["Sr", "2i", 0.2651, 0.2544, 0.0215], ["Sr", "2i", 0.4566, 0.23, 0.6092], ["Hf", "2i", 0.349, 0.7152, 0.7581], ["N", "2i", 0.1425, 0.5173, 0.8051], ["N", "2i", 0.2052, 0.969, 0.6146], ["N", "2i", 0.324, 0.4815, 0.3658], ["N", "2i", 0.3346, 0.8781, 0.9298]], "relaxed_in": "r²SCAN", "starting_structure": "a guess, made by putting other elements into a known structure and scaling its cell"}, "ground_state": {"method": "r²SCAN", "program": "dft", "energy_above_hull_meV_per_atom": 0, "magnetic_order": "none"}, "run_times": {"this_property": ["r²SCAN relaxation in a fixed cell for the elastic constants, 13 runs (18 atoms, 60 k-points): from 18 s (3 steps) to 30 s (6 steps) on 16 vCPUs (AMD EPYC), summing to 5.3 min."]}}